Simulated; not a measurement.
{"material": "amorphous As₁₇Si₁₃S₄₉Te₂₁", "family": "chalcogenide glasses", "design": {"Ge": 0, "As": 17, "Sb": 0, "Si": 13, "Ga": 0, "chalcogens": {"S": 70, "Te": 30}}, "nominal_atomic_percent": {"As": 17, "Si": 13, "S": 49.0, "Te": 21.0}, "method": "One small cell of this glass, which a learned potential quenched from the melt. r²SCAN-D3 in the DFT code relaxed the atoms without spin, in a cell whose volume the potential had set, and HSE06 was run on the result. A gap lies between a cell's highest filled and lowest empty levels at Γ. The gap without tail states leaves about four orbitals per hundred atoms out of each band. The formation energy is from the elements' crystals, with no correction. The quench is many orders of magnitude faster than any real melt's, and the glass has no hydrogen or pores, so a deposited film may be denser or lighter. This composition may crystallise or unmix when it is really melted. In tests r²SCAN-D3 lowered the potential's resting cells by 20 to 75 meV/atom, so the potential's structures are approximate.", "check_against_measurements": "None of these values has been checked against measurements.", "atoms_in_the_cell": {"As": 14, "S": 40, "Si": 11, "Te": 17}, "shows_crystalline_order": false, "formation_energy_ev_per_atom": -0.26, "r2scan_gap_ev": 1.071, "r2scan_gap_without_tail_states_ev": 1.753, "hse06_gap_ev": 1.567, "hse06_gap_without_tail_states_ev": 2.26, "relaxation": {"converged": true, "steps": 20, "energy_change_ev": -3.382, "largest_force_left_ev_per_angstrom": 0.047}, "structure_from_the_learned_potential": {"cubic_cell_side_angstrom": 13.571, "positions_angstrom": {"As": [[4.567, 5.129, 0.343], [9.351, 4.517, 0.538], [2.812, 11.702, 6.955], [7.665, 9.265, 0.239], [2.817, 4.559, 3.109], [7.704, 0.198, 3.9], [9.625, 11.674, 8.233], [2.67, 4.809, 6.55], [11.924, 3.868, 2.725], [11.003, 0.231, 8.57], [1.794, 2.357, 12.805], [8.909, 2.96, 10.87], [2.026, 11.041, 12.817], [6.786, 2.999, 2.762]], "S": [[3.316, 9.593, 11.646], [6.033, 1.612, 4.384], [7.586, 10.922, 12.23], [11.884, 2.367, 1.017], [1.106, 11.876, 10.906], [7.841, 6.134, 1.185], [6.064, 0.719, 12.037], [3.571, 12.616, 13.352], [6.798, 9.711, 8.933], [3.753, 6.822, 6.47], [4.536, 5.879, 2.49], [7.838, 4.098, 12.47], [2.909, 1.637, 10.957], [10.839, 8.044, 1.863], [8.048, 1.307, 1.947], [0.744, 13.415, 1.563], [13.538, 10.148, 2.736], [10.862, 5.645, 12.801], [2.631, 6.125, 13.368], [2.476, 9.875, 8.275], [5.066, 11.553, 6.52], [11.598, 13.169, 3.289], [5.406, 8.945, 4.177], [5.432, 9.146, 0.657], [6.935, 6.235, 7.906], [10.121, 10.373, 10.033], [3.766, 3.637, 4.929], [4.862, 11.901, 2.893], [4.371, 12.382, 9.764], [13.274, 8.096, 13.309], [13.484, 2.566, 3.829], [13.31, 5.413, 1.825], [11.695, 11.251, 0.298], [4.609, 7.128, 9.977], [7.999, 10.473, 2.148], [8.058, 7.604, 11.041], [8.117, 6.49, 3.159], [2.325, 10.68, 4.972], [3.999, 4.099, 8.267], [8.465, 2.308, 7.143]], "Si": [[12.333, 9.398, 1.138], [4.421, 10.771, 4.65], [12.84, 1.111, 2.429], [2.836, 10.926, 10.084], [4.818, 6.048, 8.141], [11.994, 6.674, 0.702], [8.161, 9.696, 10.574], [12.788, 11.984, 1.983], [6.607, 7.648, 9.469], [4.138, 13.562, 11.55], [5.934, 10.112, 2.473]], "Te": [[9.527, 8.637, 5.555], [11.162, 6.384, 5.611], [11.848, 0.177, 11.042], [12.491, 3.473, 6.903], [1.01, 1.87, 7.834], [9.411, 0.692, 12.124], [9.753, 1.282, 5.317], [13.253, 13.026, 7.418], [11.299, 10.513, 6.543], [3.672, 2.675, 1.168], [8.618, 4.33, 4.248], [0.318, 6.697, 9.005], [6.391, 2.286, 10.14], [6.98, 0.607, 7.964], [11.952, 4.737, 9.286], [1.67, 4.743, 11.676], [13.519, 7.609, 6.411]]}}, "structure_relaxed_by_dft": {"cubic_cell_side_angstrom": 13.571, "positions_angstrom": {"As": [[4.746, 5.118, 0.368], [9.423, 5.024, 1.084], [3.232, 12.066, 6.907], [7.696, 9.004, 0.039], [2.654, 4.437, 2.907], [7.608, 13.385, 4.225], [9.741, 11.729, 8.38], [2.738, 4.542, 6.321], [11.915, 4.074, 2.714], [11.094, 0.249, 8.851], [1.594, 2.661, 12.929], [9.248, 2.933, 11.783], [1.738, 10.516, 12.587], [6.744, 2.621, 3.112]], "S": [[3.216, 9.264, 11.371], [5.943, 1.238, 4.715], [7.687, 10.661, 12.045], [11.18, 2.443, 1.297], [0.937, 11.433, 10.658], [7.714, 6.345, 1.796], [5.22, 1.047, 12.722], [3.128, 12.06, 13.487], [6.949, 9.748, 8.735], [3.748, 6.604, 6.055], [4.464, 5.782, 2.474], [7.989, 3.741, 13.504], [1.944, 1.062, 11.399], [11.157, 7.94, 2.088], [7.99, 0.928, 2.294], [0.246, 0.059, 1.059], [0.175, 10.312, 2.459], [10.434, 6.034, 12.881], [2.834, 6.022, 13.158], [2.987, 10.096, 8.024], [5.442, 11.95, 6.274], [11.546, 13.084, 3.287], [5.568, 9.131, 4.176], [5.476, 8.932, 0.615], [7.072, 6.409, 7.321], [10.343, 10.11, 9.855], [3.576, 3.288, 4.604], [5.124, 11.936, 2.623], [4.263, 12.474, 10.139], [13.223, 8.124, 13.125], [13.451, 2.566, 3.617], [13.33, 5.196, 1.289], [11.407, 11.066, 0.337], [4.774, 7.007, 9.498], [8.144, 10.266, 1.889], [8.167, 7.402, 10.626], [7.95, 6.236, 3.84], [2.597, 11.185, 4.911], [4.354, 3.943, 7.828], [8.015, 2.479, 7.081]], "Si": [[12.395, 9.348, 1.101], [4.682, 11.045, 4.5], [12.511, 1.168, 2.329], [2.879, 10.843, 10.003], [5.0, 5.964, 7.638], [12.016, 6.698, 0.569], [8.344, 9.537, 10.351], [12.64, 12.012, 1.8], [6.756, 7.647, 9.038], [3.688, 13.468, 11.987], [6.078, 10.045, 2.31]], "Te": [[9.5, 8.957, 5.472], [11.325, 6.736, 5.607], [11.8, 0.172, 11.357], [12.33, 3.763, 7.018], [0.808, 2.176, 7.996], [9.215, 0.371, 12.2], [9.466, 1.092, 5.785], [13.342, 13.232, 7.659], [11.065, 10.996, 6.234], [3.73, 2.605, 1.041], [8.782, 3.938, 4.35], [0.553, 7.015, 8.908], [7.009, 3.322, 10.412], [6.999, 1.148, 8.862], [12.01, 5.378, 9.208], [2.57, 4.508, 11.336], [0.092, 7.825, 6.182]]}}, "run_times": ["a learned potential's quench at 0.5 K/ps in LAMMPS, 4 melts to a run, 4 runs (400 atoms): 6,224 to 6,265 s each on 4 vCPUs (AMD EPYC).", "a learned potential's quench of 6 small cells in LAMMPS (82 atoms): 247 s on 4 vCPUs (AMD EPYC).", "r²SCAN-D3 relaxation, 6 runs (80 to 82 atoms): 128 to 577 s each on 16 vCPUs (AMD EPYC, Intel Xeon).", "r²SCAN-D3 single point, 6 runs (80 to 82 atoms): 17 to 34 s each on 16 vCPUs (Intel Xeon).", "HSE06 single point, 6 runs (80 to 82 atoms): 209 to 306 s each on 16 vCPUs (Intel Xeon)."]}